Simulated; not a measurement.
{"material": "F-43m GaAs(110) on P6₃/mmc WSe₂(0001)", "family": "junctions of semiconductors and insulators", "design": {"substrate": "WSe2", "film": "GaAs", "fit": 1}, "method": "One abrupt interface between two stoichiometric slabs in vacuum, at 0 K, with the film strained to the substrate. Each crystal was relaxed beforehand in r²SCAN+rVV10 in VASP. The learned potential PET-MAD ranked its faces and endings, and with D3 chose the arrangement, and but for a ferromagnet set the film's thinning and inner displacements and each slab's far face, which DFT holds as they are. r²SCAN+rVV10 in our DFT code (PAW, 480 eV, dipole correction) relaxed up to 6 Å on each side of the interface, and the same atoms of each slab alone, for up to three pairs of endings. The values are those of the pair with the highest work of separation less what its two cuts cost in the potential. Band edges are those of the unstrained bulk crystals in HSE06, plus any spin–orbit shift from r²SCAN in VASP, lined up by the atoms' potentials in each slab's middle, and followed to the interface along any field there.", "check_against_measurements": {"summary": "The valence offsets were compared with published measurements on 103 pairs, whatever face was measured, and the conduction offsets on 40, many of them derived from measured gaps. They were 0.91 and 0.93 eV off (root mean square). Half of the valence offsets were within 0.38 eV, but 19 missed by over 1 eV, and the worst by 3.9 eV. Sorted afterwards, those with a face that is said to be made neutral by a partly filled plane, or with a warning of a field, did no better than predicting no change, and those with a gap of over 6 eV were about 1.2 eV off. The work and the dipole are unchecked. About a fifth of the library was added after this comparison: most of its magnets, ordered alloys and semimetals, every crystal of over 24 atoms, and those with Pr, Nd or a noble gas.", "properties": {"valence offset": {"bar": "missed, with a mean error in a change of 0.92 eV, against a bar of 0.35 and 1.76 for predicting no change", "least_change_taken_as_resolved": "0.95 eV"}, "conduction offset": {"bar": "missed, with a mean error in a change of 0.70 eV, against a bar of 0.35 and 1.42 for predicting no change", "least_change_taken_as_resolved": "0.95 eV"}}}, "known_limit": "Our DFT code often warns that a k-mesh, which is shifted off Γ, lacks the crystal's symmetry. For 107 bulk crystals with that warning, the HSE06 gaps were within 0.1 eV of VASP's. Its effect on the slabs is untested.", "warnings": ["Nothing tests whether the two crystals would react, or whether this interface could be grown. Other faces, endings or oxygen contents can give very different values."], "caution": "Some of these results are doubtful; see the notes after them.", "substrate": {"formula": "WSe2", "space_group": "P6_3/mmc", "lattice_lengths_A": [3.299, 3.299, 13.083], "face": "(0001)", "cells_in_the_ending": 1, "outer_planes_before_relaxing": "Se, W at 1.7 Å", "hse06_gap_eV": 1.42, "spin_orbit_coupling_included": true, "bare_ionisation_energy_eV": 5.12, "bare_electron_affinity_eV": 3.7}, "film": {"formula": "GaAs", "space_group": "F-43m", "lattice_lengths_A": [5.65, 5.65, 5.65], "face": "(110)", "cells_in_the_ending": 1, "outer_planes_before_relaxing": "GaAs, GaAs at 2.0 Å", "hse06_gap_eV": 1.31, "spin_orbit_coupling_included": true, "bare_ionisation_energy_eV": 5.21, "bare_electron_affinity_eV": 3.9}, "fit": "4 cells of GaAs(110) on 10 of WSe₂(0001), with [001] along [1-100], in 94.3 Å² and 216 atoms; the film is strained by +3.2% and +1.1% in the plane and −0.8% along its normal", "values": {"valence_offset_eV": -0.07, "conduction_offset_eV": -0.18, "work_of_separation_J_per_m2": 0.25, "shortest_distance_across_A": 3.5, "interface_dipole_eV": 0.02, "alignment": "between types I and II, as the two valence edges are nearly level"}, "standard_errors": {}, "definitions": {"valence_offset_eV": "The film's valence edge less the substrate's.", "conduction_offset_eV": "The film's conduction edge less the substrate's.", "work_of_separation_J_per_m2": "The energy to part the interface into two relaxed slabs, with the film still strained.", "shortest_distance_across_A": "The shortest distance between an atom of the substrate and one of the film.", "interface_dipole_eV": "How far joining raises the film's levels against the substrate's, from where a common vacuum level puts them."}, "search": ["the learned potential PET-MAD, with D3's dispersion, relaxed 32 placings, and has a work of separation of 0.29 J/m² for this one", "WSe₂ ends, before relaxing and in one cell of its face, in Se, W at 1.7 Å", "GaAs ends, before relaxing and in one cell of its face, in GaAs, GaAs at 2.0 Å"], "other_endings": [], "bonding": "shortest distance across 3.50 Å (As–Se, the film's atom first); contacts within 1.17 times their covalent radii and 0.7 Å of both atoms' shortest: none", "structure": {"cell_A": [[0.0, 5.715, 0.0], [-16.497, 0.0, 0.0], [0.0, 0.0, 61.44]], "symbols": "Se W Se Se W Se Se W Se Se W Se Se W Se Se W Se Se W Se Se W Se Se W Se Se W Se Se W Se Se W Se Se W Se Se W Se Se W Se Se W Se Se W Se Se W Se Se W Se Se W Se Se W Se Se W Se Se W Se Se W Se Se W Se Se W Se Se W Se Se W Se Se W Se Se W Se Se W Se Se W Se Se W Se Se W Se Se W Se Se W Se Se W Se Se W Se Se W Se Se W Se Ga As Ga As Ga As Ga As Ga As Ga As Ga As Ga As Ga As Ga As Ga As Ga As Ga As Ga As Ga As Ga As Ga As Ga As Ga As Ga As Ga As Ga As Ga As Ga As Ga As Ga As Ga As Ga As Ga As Ga As Ga As Ga As Ga As Ga As Ga As Ga As Ga As Ga As Ga As Ga As Ga As Ga As Ga As Ga As Ga As Ga As Ga As Ga As", "substrate_atoms": 120, "positions_from_the_learned_potential_A": [[-11.54, 0.95, 6.51], [-13.19, 1.9, 8.18], [-11.54, 0.95, 9.84], [-13.2, 1.9, 13.15], [-11.55, 0.95, 14.82], [-13.2, 1.9, 16.49], [-11.55, 0.95, 19.7], [-13.2, 1.9, 21.36], [-11.55, 0.95, 23.03], [-13.2, 0.0, 26.22], [-11.55, 4.76, 27.88], [-13.19, 5.71, 29.55], [-13.19, 3.8, 6.51], [-14.84, 4.76, 8.18], [-13.19, 3.8, 9.84], [-14.85, 4.76, 13.15], [-13.2, 3.81, 14.82], [-14.85, 4.76, 16.49], [-13.2, 3.81, 19.7], [-14.85, 4.76, 21.36], [-13.2, 3.81, 23.03], [-14.85, 2.86, 26.23], [-13.2, 1.91, 27.89], [-14.85, 2.87, 29.55], [-8.24, 0.95, 6.51], [-9.89, 1.9, 8.18], [-8.24, 0.95, 9.84], [-9.9, 1.9, 13.15], [-8.25, 0.95, 14.82], [-9.9, 1.9, 16.49], [-8.25, 0.95, 19.7], [-9.9, 1.9, 21.36], [-8.25, 0.95, 23.03], [-9.9, 5.71, 26.22], [-8.25, 4.75, 27.87], [-9.9, 5.7, 29.53], [-9.89, 3.8, 6.51], [-11.54, 4.76, 8.18], [-9.89, 3.8, 9.84], [-11.55, 4.76, 13.15], [-9.9, 3.81, 14.82], [-11.55, 4.76, 16.49], [-9.9, 3.81, 19.7], [-11.55, 4.76, 21.36], [-9.9, 3.81, 23.03], [-11.55, 2.85, 26.22], [-9.9, 1.9, 27.89], [-11.55, 2.86, 29.55], [-4.94, 0.95, 6.51], [-6.59, 1.9, 8.18], [-4.95, 0.95, 9.84], [-6.6, 1.9, 13.15], [-4.95, 0.95, 14.82], [-6.6, 1.9, 16.49], [-4.95, 0.95, 19.7], [-6.6, 1.9, 21.36], [-4.95, 0.95, 23.03], [-6.6, 0.0, 26.22], [-4.95, 4.77, 27.88], [-6.61, 5.7, 29.54], [-6.59, 3.8, 6.51], [-8.24, 4.76, 8.18], [-6.59, 3.8, 9.84], [-8.25, 4.76, 13.15], [-6.6, 3.81, 14.82], [-8.25, 4.76, 16.49], [-6.6, 3.81, 19.7], [-8.25, 4.76, 21.36], [-6.6, 3.81, 23.03], [-8.25, 2.85, 26.22], [-6.6, 1.9, 27.89], [-8.25, 2.86, 29.55], [-1.64, 0.95, 6.51], [-3.3, 1.9, 8.18], [-1.65, 0.95, 9.84], [-3.3, 1.9, 13.15], [-1.65, 0.95, 14.82], [-3.3, 1.9, 16.49], [-1.65, 0.95, 19.7], [-3.3, 1.9, 21.36], [-1.65, 0.95, 23.03], [-3.3, 0.01, 26.23], [-1.65, 4.78, 27.89], [-3.31, 0.0, 29.56], [-3.29, 3.8, 6.51], [-4.95, 4.76, 8.18], [-3.3, 3.8, 9.84], [-4.95, 4.76, 13.15], [-3.3, 3.81, 14.82], [-4.95, 4.76, 16.49], [-3.3, 3.81, 19.7], [-4.95, 4.76, 21.36], [-3.3, 3.81, 23.03], [-4.95, 2.86, 26.23], [-3.3, 1.91, 27.89], [-4.95, 2.87, 29.55], [-14.84, 0.95, 6.51], [-16.49, 1.9, 8.18], [-14.84, 0.95, 9.84], [-0.0, 1.9, 13.15], [-14.85, 0.95, 14.82], [-0.0, 1.9, 16.49], [-14.85, 0.95, 19.7], [-0.0, 1.9, 21.36], [-14.85, 0.95, 23.03], [-0.0, 0.01, 26.23], [-14.85, 4.77, 27.89], [-16.49, 0.01, 29.56], [-16.49, 3.8, 6.51], [-1.65, 4.76, 8.18], [-16.49, 3.8, 9.84], [-1.65, 4.76, 13.15], [-0.0, 3.81, 14.82], [-1.65, 4.76, 16.49], [-0.0, 3.81, 19.7], [-1.65, 4.76, 21.36], [-0.0, 3.81, 23.03], [-1.65, 2.87, 26.23], [-0.0, 1.91, 27.89], [-1.65, 2.87, 29.55], [-14.15, 5.4, 54.28], [-12.09, 4.23, 54.93], [-12.08, 2.96, 52.81], [-14.15, 1.56, 52.73], [-14.14, 0.08, 50.74], [-12.08, 4.38, 50.76], [-12.08, 2.95, 48.77], [-14.14, 1.54, 48.77], [-14.14, 0.09, 46.79], [-12.08, 4.4, 46.79], [-12.08, 2.95, 44.81], [-14.14, 1.54, 44.81], [-14.14, 0.09, 42.83], [-12.08, 4.4, 42.83], [-12.08, 2.95, 40.85], [-14.14, 1.54, 40.85], [-14.14, 0.09, 38.86], [-12.08, 4.4, 38.86], [-12.08, 2.94, 36.89], [-14.14, 1.53, 36.88], [-14.14, 0.11, 34.84], [-12.08, 4.43, 34.9], [-12.09, 2.58, 33.33], [-14.16, 1.39, 32.73], [-1.78, 5.4, 54.28], [-16.21, 4.23, 54.93], [-16.21, 2.96, 52.81], [-1.77, 1.56, 52.73], [-1.77, 0.08, 50.74], [-16.21, 4.38, 50.76], [-16.21, 2.95, 48.77], [-1.77, 1.54, 48.77], [-1.77, 0.09, 46.79], [-16.21, 4.4, 46.79], [-16.21, 2.95, 44.81], [-1.77, 1.54, 44.81], [-1.77, 0.09, 42.83], [-16.21, 4.4, 42.83], [-16.21, 2.95, 40.85], [-1.77, 1.54, 40.85], [-1.77, 0.09, 38.86], [-16.21, 4.4, 38.86], [-16.2, 2.94, 36.89], [-1.77, 1.53, 36.88], [-1.77, 0.11, 34.85], [-16.2, 4.43, 34.91], [-16.21, 2.58, 33.35], [-1.77, 1.39, 32.73], [-5.9, 5.4, 54.28], [-3.84, 4.23, 54.93], [-3.83, 2.96, 52.81], [-5.9, 1.56, 52.73], [-5.89, 0.08, 50.74], [-3.83, 4.38, 50.76], [-3.83, 2.95, 48.77], [-5.89, 1.54, 48.77], [-5.89, 0.09, 46.79], [-3.83, 4.4, 46.79], [-3.83, 2.95, 44.81], [-5.89, 1.54, 44.81], [-5.89, 0.09, 42.83], [-3.83, 4.4, 42.83], [-3.83, 2.95, 40.85], [-5.89, 1.54, 40.85], [-5.89, 0.09, 38.86], [-3.83, 4.4, 38.86], [-3.83, 2.94, 36.89], [-5.89, 1.53, 36.88], [-5.9, 0.11, 34.85], [-3.83, 4.43, 34.91], [-3.83, 2.58, 33.34], [-5.88, 1.39, 32.74], [-10.03, 5.4, 54.28], [-7.96, 4.23, 54.93], [-7.96, 2.96, 52.81], [-10.02, 1.56, 52.73], [-10.02, 0.08, 50.74], [-7.96, 4.38, 50.76], [-7.96, 2.95, 48.77], [-10.02, 1.54, 48.77], [-10.02, 0.09, 46.79], [-7.96, 4.4, 46.79], [-7.96, 2.95, 44.81], [-10.02, 1.54, 44.81], [-10.02, 0.09, 42.83], [-7.96, 4.4, 42.83], [-7.96, 2.95, 40.85], [-10.02, 1.54, 40.85], [-10.02, 0.09, 38.86], [-7.96, 4.4, 38.86], [-7.95, 2.94, 36.89], [-10.02, 1.53, 36.88], [-10.02, 0.11, 34.85], [-7.96, 4.42, 34.9], [-7.96, 2.58, 33.33], [-10.03, 1.39, 32.74]], "relaxed_positions_A": [[-11.54, 0.95, 6.51], [-13.19, 1.9, 8.18], [-11.54, 0.95, 9.84], [-13.2, 1.9, 13.15], [-11.55, 0.95, 14.82], [-13.2, 1.9, 16.49], [-11.55, 0.95, 19.7], [-13.2, 1.9, 21.36], [-11.55, 0.95, 23.03], [-13.2, 0.0, 26.26], [-11.55, 4.76, 27.91], [-13.19, 5.7, 29.59], [-13.19, 3.8, 6.51], [-14.84, 4.76, 8.18], [-13.19, 3.8, 9.84], [-14.85, 4.76, 13.15], [-13.2, 3.81, 14.82], [-14.85, 4.76, 16.49], [-13.2, 3.81, 19.7], [-14.85, 4.76, 21.36], [-13.2, 3.81, 23.03], [-14.85, 2.86, 26.27], [-13.2, 1.9, 27.93], [-14.85, 2.87, 29.59], [-8.24, 0.95, 6.51], [-9.89, 1.9, 8.18], [-8.24, 0.95, 9.84], [-9.9, 1.9, 13.15], [-8.25, 0.95, 14.82], [-9.9, 1.9, 16.49], [-8.25, 0.95, 19.7], [-9.9, 1.9, 21.36], [-8.25, 0.95, 23.03], [-9.9, 5.71, 26.25], [-8.25, 4.75, 27.91], [-9.9, 5.69, 29.58], [-9.89, 3.8, 6.51], [-11.54, 4.76, 8.18], [-9.89, 3.8, 9.84], [-11.55, 4.76, 13.15], [-9.9, 3.81, 14.82], [-11.55, 4.76, 16.49], [-9.9, 3.81, 19.7], [-11.55, 4.76, 21.36], [-9.9, 3.81, 23.03], [-11.55, 2.84, 26.26], [-9.9, 1.89, 27.93], [-11.55, 2.86, 29.59], [-4.94, 0.95, 6.51], [-6.59, 1.9, 8.18], [-4.95, 0.95, 9.84], [-6.6, 1.9, 13.15], [-4.95, 0.95, 14.82], [-6.6, 1.9, 16.49], [-4.95, 0.95, 19.7], [-6.6, 1.9, 21.36], [-4.95, 0.95, 23.03], [-6.6, 0.0, 26.25], [-4.95, 4.77, 27.92], [-6.61, 5.7, 29.58], [-6.59, 3.8, 6.51], [-8.24, 4.76, 8.18], [-6.59, 3.8, 9.84], [-8.25, 4.76, 13.15], [-6.6, 3.81, 14.82], [-8.25, 4.76, 16.49], [-6.6, 3.81, 19.7], [-8.25, 4.76, 21.36], [-6.6, 3.81, 23.03], [-8.25, 2.84, 26.26], [-6.6, 1.9, 27.93], [-8.25, 2.86, 29.59], [-1.64, 0.95, 6.51], [-3.3, 1.9, 8.18], [-1.65, 0.95, 9.84], [-3.3, 1.9, 13.15], [-1.65, 0.95, 14.82], [-3.3, 1.9, 16.49], [-1.65, 0.95, 19.7], [-3.3, 1.9, 21.36], [-1.65, 0.95, 23.03], [-3.3, 0.01, 26.26], [-1.65, 4.78, 27.93], [-3.31, 0.0, 29.6], [-3.29, 3.8, 6.51], [-4.95, 4.76, 8.18], [-3.3, 3.8, 9.84], [-4.95, 4.76, 13.15], [-3.3, 3.81, 14.82], [-4.95, 4.76, 16.49], [-3.3, 3.81, 19.7], [-4.95, 4.76, 21.36], [-3.3, 3.81, 23.03], [-4.95, 2.86, 26.27], [-3.3, 1.91, 27.93], [-4.95, 2.87, 29.59], [-14.84, 0.95, 6.51], [-16.49, 1.9, 8.18], [-14.84, 0.95, 9.84], [0.0, 1.9, 13.15], [-14.85, 0.95, 14.82], [0.0, 1.9, 16.49], [-14.85, 0.95, 19.7], [0.0, 1.9, 21.36], [-14.85, 0.95, 23.03], [-0.0, 0.01, 26.26], [-14.85, 4.77, 27.92], [-16.49, 0.0, 29.6], [-16.49, 3.8, 6.51], [-1.65, 4.76, 8.18], [-16.49, 3.8, 9.84], [-1.65, 4.76, 13.15], [0.0, 3.81, 14.82], [-1.65, 4.76, 16.49], [0.0, 3.81, 19.7], [-1.65, 4.76, 21.36], [0.0, 3.81, 23.03], [-1.65, 2.87, 26.27], [-0.0, 1.91, 27.93], [-1.65, 2.88, 29.59], [-14.15, 5.41, 54.3], [-12.09, 4.24, 54.94], [-12.08, 2.97, 52.82], [-14.14, 1.56, 52.74], [-14.14, 0.08, 50.76], [-12.08, 4.38, 50.78], [-12.08, 2.95, 48.79], [-14.14, 1.55, 48.79], [-14.14, 0.1, 46.8], [-12.08, 4.41, 46.8], [-12.08, 2.95, 44.82], [-14.14, 1.55, 44.82], [-14.14, 0.1, 42.84], [-12.08, 4.41, 42.84], [-12.08, 2.95, 40.86], [-14.14, 1.55, 40.86], [-14.14, 0.1, 38.88], [-12.08, 4.41, 38.88], [-12.08, 2.94, 36.91], [-14.14, 1.54, 36.89], [-14.14, 0.11, 34.87], [-12.08, 4.43, 34.92], [-12.09, 2.57, 33.37], [-14.15, 1.39, 32.76], [-1.78, 5.41, 54.3], [-16.21, 4.24, 54.94], [-16.21, 2.97, 52.82], [-1.77, 1.56, 52.74], [-1.77, 0.08, 50.76], [-16.21, 4.38, 50.78], [-16.2, 2.95, 48.79], [-1.77, 1.55, 48.79], [-1.77, 0.1, 46.8], [-16.2, 4.41, 46.8], [-16.2, 2.95, 44.82], [-1.77, 1.55, 44.82], [-1.77, 0.1, 42.84], [-16.2, 4.41, 42.84], [-16.2, 2.95, 40.86], [-1.77, 1.55, 40.86], [-1.77, 0.1, 38.88], [-16.2, 4.41, 38.88], [-16.2, 2.94, 36.91], [-1.77, 1.54, 36.89], [-1.77, 0.12, 34.87], [-16.21, 4.43, 34.92], [-16.21, 2.57, 33.38], [-1.77, 1.38, 32.75], [-5.9, 5.41, 54.3], [-3.84, 4.24, 54.94], [-3.83, 2.97, 52.82], [-5.9, 1.56, 52.74], [-5.89, 0.08, 50.76], [-3.83, 4.38, 50.78], [-3.83, 2.95, 48.79], [-5.89, 1.55, 48.79], [-5.89, 0.1, 46.8], [-3.83, 4.41, 46.8], [-3.83, 2.95, 44.82], [-5.89, 1.55, 44.82], [-5.89, 0.1, 42.84], [-3.83, 4.41, 42.84], [-3.83, 2.95, 40.86], [-5.89, 1.55, 40.86], [-5.89, 0.1, 38.88], [-3.83, 4.41, 38.88], [-3.83, 2.94, 36.91], [-5.89, 1.54, 36.89], [-5.9, 0.11, 34.87], [-3.83, 4.43, 34.92], [-3.83, 2.57, 33.38], [-5.89, 1.39, 32.76], [-10.03, 5.41, 54.3], [-7.96, 4.24, 54.94], [-7.96, 2.97, 52.82], [-10.02, 1.56, 52.74], [-10.02, 0.08, 50.76], [-7.96, 4.38, 50.78], [-7.96, 2.95, 48.79], [-10.02, 1.55, 48.79], [-10.02, 0.1, 46.8], [-7.96, 4.41, 46.8], [-7.96, 2.95, 44.82], [-10.02, 1.55, 44.82], [-10.02, 0.1, 42.84], [-7.96, 4.41, 42.84], [-7.96, 2.95, 40.86], [-10.02, 1.55, 40.86], [-10.02, 0.1, 38.88], [-7.96, 4.41, 38.88], [-7.96, 2.94, 36.91], [-10.02, 1.54, 36.89], [-10.02, 0.11, 34.86], [-7.96, 4.43, 34.92], [-7.96, 2.57, 33.37], [-10.02, 1.4, 32.77]], "largest_force_eV_per_A": 0.022}, "notes_on_the_results": {"warnings": ["The interface has rearranged, moving an atom of Se in WSe₂ by 1.9 Å. The work includes that, and another search could end elsewhere."]}, "run_times": ["structure search with the learned potential PET-MAD and D3 (216 atoms): 366 s on 16 vCPUs (AMD EPYC).", "r²SCAN+rVV10 potentials and edges of a bulk crystal in our DFT code, 2 runs (2 to 6 atoms): 6 to 9 s each on 16 vCPUs (AMD EPYC, Intel Xeon).", "HSE06 band edges of a bulk crystal in our DFT code, 2 runs (2 to 6 atoms): 11 to 15 s each on 16 vCPUs (AMD EPYC, Intel Xeon).", "r²SCAN+rVV10 relaxation of a slab in our DFT code (216 atoms): 445 s on 60 vCPUs (AMD EPYC).", "r²SCAN+rVV10 single point of a slab in our DFT code (216 atoms): 239 s on 60 vCPUs (AMD EPYC).", "r²SCAN+rVV10 relaxation of a slab in our DFT code, 2 runs (96 to 120 atoms): 104 to 230 s each on 16 vCPUs (AMD EPYC).", "r²SCAN+rVV10 single point of a slab in our DFT code, 2 runs (96 to 120 atoms): 353 to 431 s each on 16 vCPUs (AMD EPYC)."]}